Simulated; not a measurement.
{"material": "Pm-3m RuAl(110) on P-4m2 AlInAs₂(100) [zincblende (110)]", "family": "metals on semiconductors and insulators", "design": {"substrate": "AlInAs2", "film": "RuAl", "fit": 1}, "method": "One abrupt interface between two stoichiometric slabs in vacuum, at 0 K, with the film strained to the substrate. Indices are on the axes of each space group's standard setting. Each crystal was relaxed beforehand in r²SCAN+rVV10 in VASP. The learned potential PET-MAD ranked its faces and endings, and with D3 chose the arrangement, and but for magnetic metals and some other magnets set the film's thinning and inner displacements and each slab's far face, which DFT holds as they are. r²SCAN+rVV10 in our DFT code (PAW, 480 eV, dipole correction) relaxed up to 6 Å on each side of the interface, and the same atoms of each slab alone, for up to three pairs of endings. The values are those of the pair with the highest work of separation less the cost of its two cuts, which is the potential's less what the bare slabs gain in DFT. Band edges are those of the unstrained bulk crystals in HSE06, plus any spin–orbit shift from r²SCAN in VASP, lined up by the atoms' potentials in each slab's middle, and followed to the interface along any field there.", "check_against_measurements": {"summary": "The barriers were compared with published measurements on 249 pairs, whatever face was measured and with a pair's two barriers related by its measured gap, and were 0.45 eV off for electrons and 0.53 for holes (root mean square), with the largest misses on wide gaps. Their differences between two substrates under one metal beat predicting none, though for electrons only narrowly without the gaps of over 5 eV, but those between two metals on one substrate didn't: they were 0.44 eV off against 0.38, though 70% of those measured at 0.2 eV or more had the right sign. The works were compared with those of 62 pairs, mostly from liquid drops on ceramics or glass and then raised by 28% (the median by which the solid metals' calculated surface energies exceed their liquids' measured surface tensions), and were 0.76 J/m² too high on average, most of all on nitrides, SiC and diamond, and their differences were worse than predicting none (1.04 against 0.54 J/m²). The dipole is unchecked. Where two metals' barriers were calculated to differ by 0.65 eV or more, the measured difference was typically a third of that, so a ranking of metals is the calculation's, and may not hold in real contacts. The 25 electron barriers that were calculated at 0.6 eV or less, with 1.5 eV or more for holes, were 0.5 eV too low on average. About a fifth of the library was added after this comparison: most of its magnets, ordered alloys and semimetals, every crystal of over 24 atoms, and those with Pr, Nd or a noble gas. Eleven electron barriers with those metals, seven of them Cr's, were then 0.77 eV off, or 0.43 without Cr on BN, which was 2.2 eV too low. Three more were stopped unfinished.", "properties": {"electron barrier": {"bar": "missed, with an error in a change of substrate of 0.63 eV, against a bar of 0.40 and 1.31 for predicting no change", "least_change_taken_as_resolved": "0.65 eV"}, "hole barrier": {"bar": "missed, with an error in a change of substrate of 0.80 eV, against a bar of 0.40 and 1.71 for predicting no change", "least_change_taken_as_resolved": "0.8 eV"}}, "failed": {"a barrier's change between two metals on one substrate": "an error of 0.44 eV, against a bar of 0.40 and 0.38 for predicting no change", "work of separation": "an error in a change of 1.04 J/m², against a bar of 0.45 and 0.54 for predicting no change"}}, "known_limit": "Against measurements of liquid metals on crystals with a gap, this method's works of separation did worse than predicting no change. They are those of ideal, clean faces, and can be many times the measured ones, above all on diamond, SiC and nitrides.", "warnings": ["Under this face, AlInAs₂'s ordered cell has planes with unlike shares of In and Al, where a random alloy's are alike. So its bare levels and the values belong to this ordering and ending, and needn't be the alloy's.", "AlInAs₂ is a small ordered cell, which stands for a crystal whose mixed atoms are usually disordered. Its gap and band edges may differ from a random one's by a few tenths of an eV.", "Nothing tests how far the two crystals would react in time, or whether this interface could be grown. Other faces, endings or oxygen contents can give very different values."], "substrate": {"formula": "AlInAs2", "space_group": "P-4m2", "lattice_lengths_A": [4.14, 4.14, 5.898], "face": "(100)", "cells_in_the_ending": 1, "outer_planes_before_relaxing": "AlAs, InAs at 2.1 Å", "on_the_relaxed_bare_face": "each element's outermost atom lies at a depth of 0.0 Å for As, 0.8 Å for Al and 2.2 Å for In", "hse06_gap_eV": 1.4, "r2scan_rvv10_gap_without_spin_orbit_coupling_eV": 1.22, "spin_orbit_coupling_included": true, "bare_ionisation_energy_eV": 5.45, "bare_electron_affinity_eV": 4.05}, "film": {"formula": "RuAl", "space_group": "Pm-3m", "lattice_lengths_A": [2.979, 2.979, 2.979], "face": "(110)", "cells_in_the_ending": 1, "outer_planes_before_relaxing": "RuAl, RuAl at 2.1 Å", "on_the_relaxed_bare_face": "each element's outermost atom lies at a depth of 0.0 Å for Ru and 0.0 Å for Al", "note": "The lattice lengths are the unstrained crystal's, and the bare levels the strained film's.", "bare_work_function_eV": 4.85}, "fit": "2 cells of RuAl(110) on 1 of AlInAs₂(100), with [1-10] along [010], in 24.4 Å² and 48 atoms; the film is strained by −1.0% and −1.7% in the plane and +1.1% along its normal", "values": {"electron_barrier_eV": 0.5, "hole_barrier_eV": 0.9, "work_of_separation_J_per_m2": 2.39, "shortest_distance_across_A": 2.43, "interface_dipole_eV": 0.3}, "standard_errors": {}, "definitions": {"electron_barrier_eV": "The substrate's conduction edge less the Fermi level.", "hole_barrier_eV": "The Fermi level less the substrate's valence edge.", "work_of_separation_J_per_m2": "The energy to part the interface into two relaxed slabs, with the film still strained.", "shortest_distance_across_A": "The shortest distance between an atom of the substrate and one of the film.", "interface_dipole_eV": "How far joining raises the film's levels against the substrate's, from where a common vacuum level puts them."}, "search": ["the learned potential PET-MAD, with D3's dispersion, relaxed 32 placings of 2 pairs of endings, and has a work of separation of 2.46 J/m² for this one", "AlInAs₂ ends, before relaxing and in one cell of its face, in AlAs, InAs at 2.1 Å", "RuAl ends, before relaxing and in one cell of its face, in RuAl, RuAl at 2.1 Å", "AlInAs₂'s indices are on its ordered cell's axes, and its (100) is the (110) face of its parent zincblende"], "other_endings": ["in the same DFT with AlInAs₂ ending in InAs, AlAs at 2.1 Å, which ranks 0.14 J/m² behind: electron barrier 0.47 eV, hole barrier 0.93 eV, dipole +0.45 eV and work of separation 2.26 J/m², with a bare ionisation energy of 5.33 eV for AlInAs₂ and Ru–As nearest across (its joined cell's furthest atom, of As, moved 0.35 Å)"], "bonding": "shortest distance across 2.43 Å (Ru–Al, the film's atom first); contacts within 1.17 times their covalent radii and 0.7 Å of both atoms' shortest: Ru–Al 8.2 per nm² at 2.43–2.46 Å, Al–As 8.2 per nm² at 2.52–2.68 Å, Ru–As 8.2 per nm² at 2.77 Å", "structure": {"cell_A": [[4.14, 0.0, 0.0], [0.0, 5.898, 0.0], [0.0, 0.0, 50.4]], "symbols": "In As Al As In As Al As In As Al As In As Al As In As Al As In As Al As Ru Al Ru Al Ru Al Ru Al Ru Al Ru Al Ru Al Ru Al Ru Al Ru Al Ru Al Ru Al", "substrate_atoms": 24, "positions_from_the_learned_potential_A": [[4.14, 5.46, 8.06], [2.07, 4.08, 7.4], [2.07, 2.95, 9.58], [0.0, 1.6, 9.65], [0.0, 5.88, 11.74], [2.07, 4.27, 11.71], [2.07, 2.95, 13.79], [0.0, 1.6, 13.79], [0.0, 0.0, 15.86], [2.07, 4.3, 15.86], [2.07, 2.95, 17.93], [0.0, 1.6, 17.93], [0.0, 0.0, 20.0], [2.07, 4.3, 20.0], [2.07, 2.95, 22.07], [0.0, 1.6, 22.07], [0.0, 0.0, 24.14], [2.07, 4.3, 24.14], [2.07, 2.93, 26.17], [4.14, 1.6, 26.23], [0.0, 5.89, 28.3], [2.07, 4.31, 28.21], [2.06, 3.33, 30.43], [4.12, 1.6, 30.4], [4.12, 4.62, 43.0], [2.05, 0.2, 42.96], [2.05, 4.62, 40.87], [4.12, 0.2, 40.9], [4.12, 4.62, 38.78], [2.05, 0.2, 38.76], [2.05, 4.62, 36.65], [4.12, 0.2, 36.66], [4.12, 4.62, 34.57], [2.05, 0.23, 34.56], [2.05, 4.62, 32.47], [4.12, 0.14, 32.47], [4.12, 1.67, 43.0], [2.05, 3.15, 42.96], [2.05, 1.67, 40.87], [4.12, 3.14, 40.9], [4.12, 1.67, 38.78], [2.05, 3.15, 38.76], [2.05, 1.68, 36.65], [4.12, 3.14, 36.66], [4.12, 1.67, 34.51], [2.05, 3.11, 34.51], [2.05, 1.63, 32.22], [4.12, 3.19, 32.52]], "relaxed_positions_A": [[4.14, 5.46, 8.06], [2.07, 4.08, 7.4], [2.07, 2.95, 9.58], [0.0, 1.6, 9.65], [0.0, 5.88, 11.74], [2.07, 4.27, 11.71], [2.07, 2.95, 13.79], [0.0, 1.6, 13.79], [0.0, 0.0, 15.86], [2.07, 4.3, 15.86], [2.07, 2.95, 17.93], [0.0, 1.6, 17.93], [0.0, 0.0, 20.0], [2.07, 4.3, 20.0], [2.07, 2.95, 22.07], [0.0, 1.6, 22.07], [0.0, 0.0, 24.14], [2.07, 4.3, 24.14], [2.07, 2.91, 26.18], [4.14, 1.57, 26.24], [-0.01, 5.87, 28.33], [2.06, 4.29, 28.22], [2.06, 3.29, 30.43], [4.13, 1.59, 30.41], [4.12, 4.65, 43.0], [2.05, 0.23, 42.97], [2.05, 4.65, 40.88], [4.12, 0.23, 40.9], [4.12, 4.65, 38.78], [2.05, 0.23, 38.77], [2.05, 4.64, 36.65], [4.12, 0.24, 36.66], [4.12, 4.65, 34.58], [2.05, 0.25, 34.57], [2.05, 4.67, 32.43], [4.12, 0.17, 32.5], [4.12, 1.7, 43.0], [2.05, 3.18, 42.97], [2.05, 1.7, 40.88], [4.12, 3.18, 40.9], [4.12, 1.7, 38.78], [2.05, 3.18, 38.77], [2.05, 1.71, 36.65], [4.12, 3.17, 36.66], [4.12, 1.7, 34.5], [2.05, 3.16, 34.49], [2.05, 1.63, 32.25], [4.12, 3.25, 32.52]], "largest_force_eV_per_A": 0.033}, "run_times": ["structure search with the learned potential PET-MAD and D3 (48 atoms): 82 s on 16 vCPUs (Intel Xeon).", "r²SCAN+rVV10 potentials and edges of a bulk crystal in our DFT code (4 atoms): 4 s on 16 vCPUs (AMD EPYC).", "HSE06 band edges of a bulk crystal in our DFT code (4 atoms): 7 s on 16 vCPUs (AMD EPYC).", "r²SCAN+rVV10 relaxation of a slab in our DFT code, 5 runs (24 to 48 atoms): 18 to 139 s each on 16 vCPUs (AMD EPYC).", "r²SCAN+rVV10 single point of a slab in our DFT code, 5 runs (24 to 48 atoms): 14 to 134 s each on 16 vCPUs (AMD EPYC, Intel Xeon)."]}